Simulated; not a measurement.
{"series": "Ru clusters on Si(100)-(2×1), with one NH₂ and one H on each dimer, and every NH₂ on the same side of the row", "what_changes": "the number of atoms", "about": "These values are gathered from the members' own records, and the series may have further members that aren't given here. A pair of members is compared in the methods that have both. The methods disagree on it if two put it in opposite orders, each by more than any stated margin, and it's otherwise too close to tell if one is within that margin. Signs are counted likewise. A percentage is null where the mean size is within the margin. Agreement between methods doesn't show that they're right.", "quantities": [{"quantity": "energy per atom over the bulk metal, in eV", "methods_and_checks": ["Slab DFT in our DFT code, on the lowest flat and heaped clusters that a search with learned potentials and DFT found. Each semilocal method relaxed those, and any hybrid's or VASP's values are single points. A positive binding is a gain. One that breaks or much stretches a bond of the slab counts as reacted, and is used only where no other was found, or where most clusters react. A cluster is heaped if an atom sits on top of others, or stands over 1.2 Å above one and clearly further from the slab, so an upright one counts. Any other is called flat, and can be tilted, puckered or even three-dimensional. Either may be a saddle. This method missed our own marks against measurements. In r²SCAN+rVV10, dimers' binding on metals had a median error of 47% (0.09 eV; always guessing the measured median gives 34%), too strong in 6 of 14, with the right sign in 10 of 11 changes over 0.1 eV. Lone atoms' binding, nearly all on metals, had a median error of 26% (0.53 eV; always guessing the measured median gives 15%), too strong in 21 of 26, with the right sign in 48 of 62 changes over 0.1 eV. Whether the flat cluster of six is the lower gave the observed wetting in 50 of 59 pairs, and wrongly said 'wets' in 9 and 'does not wet' in 0, while guessing that metals alone are wetted gets 50. No nitride, silica or passivated face was among these. The search can miss a form's lowest cluster, and the slab, its mesh or a sheet's cell can be too small. A search of twice the effort from another seed, on 25 random pairs whose surface mostly stays intact, ended over 0.1 eV lower for 8 of 129 structures and as much higher for 1 (by at most 1.2 eV, or 11% of that one's binding against free atoms). It found 6 forms that the first hadn't, and missed 3. With a denser mesh (and a metal one layer thicker) or a wider sheet, the binding per atom of 12 clusters of four against free atoms moved by at most 0.09 eV (2%). Heaped less flat moved by at most 0.11 eV (10% of its mean size), but for one case whose new search missed the lowest heap, by 2.0 eV."], "members": [{"member": "2 atoms", "note": "The surface reacts, and a lower structure may well have been missed.", "r²SCAN+rVV10": 1.6, "PBEsol": 1.41, "rev-vdW-DF2": 1.63}, {"member": "3 atoms", "note": "The cluster that the energies use lies wholly beneath the slab's top layer, so they say nothing of how the metal binds to this surface or wets it. The surface reacts, and a lower structure may well have been missed.", "r²SCAN+rVV10": 1.17, "PBEsol": 0.92, "rev-vdW-DF2": 1.2}], "agreement": {"margin": 0.04, "all methods": {"on_each_member's_sign": {"agree": 2, "disagree": 0}, "on_each_pair's_order": {"agree": 1, "disagree": 0}}, "PBEsol against r²SCAN+rVV10": {"on_each_member's_sign": {"agree": 2, "disagree": 0}, "on_each_pair's_order": {"agree": 1, "disagree": 0}, "mean_difference": -0.22, "mean_absolute_difference_as_percent_of_the_mean_size": 15.9, "mean_absolute_difference_in_changes_between_members_as_percent_of_their_mean_size": 14.0}, "rev-vdW-DF2 against r²SCAN+rVV10": {"on_each_member's_sign": {"agree": 2, "disagree": 0}, "on_each_pair's_order": {"agree": 1, "disagree": 0}, "mean_difference": 0.03, "mean_absolute_difference_as_percent_of_the_mean_size": 2.2, "mean_absolute_difference_in_changes_between_members_as_percent_of_their_mean_size": 0.0}}}]}